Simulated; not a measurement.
{"formula": "RaSrLaBiO6", "space_group": "P-1", "property": "Bader charges", "method": {"name": "r²SCAN, with Bader's analysis of the density", "program": "our DFT code", "known_error": "In our tests on over 100 crystals, our DFT code's and VASP's mean charges of an element differed by 0.01 e in the median, and by about 0.3 e at most, in perchlorates, where our DFT code's match a calculation with all the electrons."}, "notes": ["A Bader charge is not an oxidation state: in a salt it's usually smaller, and in an alloy it also counts how the atoms share the space.", "Our own script averages the atoms' charges, and gives any maximum of the density on a bond between two like atoms of a non-metal or metalloid to those atoms.", "The values leave out spin–orbit coupling.", "The remaining notes are on the crystal's structure and ground state.", "Nearly all the compounds of Ra from which the hull is built are copies of like elements' compounds, so a missing competing phase is likelier than usual.", "The gap in r²SCAN is typically 20 to 30% too narrow, by our tests."], "structure": {"cell": {"a": 6.182, "b": 6.211, "c": 8.768, "alpha": 89.62, "beta": 89.52, "gamma": 89.86}, "sites": [["Ra", "2i", 0.0054, 0.5219, 0.2503], ["Sr", "2i", 0.4932, 0.0326, 0.2475], ["La", "1a", 0, 0, 0], ["La", "1h", 0.5, 0.5, 0.5], ["Bi", "1b", 0, 0, 0.5], ["Bi", "1e", 0.5, 0.5, 0], ["O", "2i", 0.0917, -0.0076, 0.7338], ["O", "2i", 0.2051, 0.266, 0.4671], ["O", "2i", 0.2285, 0.2987, 0.0244], ["O", "2i", 0.2697, 0.8013, 0.4453], ["O", "2i", 0.3115, 0.7791, 0.0498], ["O", "2i", 0.4421, 0.552, 0.7654]], "relaxed_in": "r²SCAN", "starting_structure": "a guess, made by putting other elements into another crystal's structure, with its cell estimated from like compounds, by learned potentials and a fit to DFT's volumes"}, "values": {"mean_charges_e": {"Ra": 1.61, "Sr": 1.64, "La": 2.11, "Bi": 2.56, "O": -1.32}, "mean_basin_volumes_Å3": {"Ra": 26.4, "Sr": 18.5, "La": 18.0, "Bi": 12.5, "O": 15.5}}, "ground_state": {"method": "r²SCAN", "program": "our DFT code", "energy_above_hull_meV_per_atom": 25, "magnetic_order": "none"}, "run_times": {"this_property": ["Our DFT code, r²SCAN single point with Bader charges (20 atoms, 108 k-points): 30 s on 16 vCPUs (Intel Xeon)."]}}